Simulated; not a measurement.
{"series": "The Σ77 (645)[11-2] symmetric tilt boundary in CsCl type crystals", "what_changes": "the crystal", "about": "These values are gathered from the members' own records, and the series may have further members that aren't given here. A pair of members is compared in the methods that have both. The methods disagree on it if two put it in opposite orders, each by more than any stated margin, and it's otherwise too close to tell if one is within that margin. Signs are counted likewise. A percentage is null where the mean size is within the margin. Agreement between methods doesn't show that they're right.", "quantities": [{"quantity": "the boundary's energy, in J/m²", "methods_and_checks": [{"for": ["CoAl"], "about": "DFT at 0 K in the DFT code, on the lowest form that a search with potentials found, but for any that was set aside. The boundary has the crystal's own composition. The parted faces keep the boundary's repeat, with no larger reconstruction, and may keep part of the boundary. A larger repeat or a further search may find a weaker cut. Our energies of conducting compounds' boundaries have no lab check, as we found no usable measurement."}, {"for": ["IrAl", "NiAl", "RhAl", "RuAl"], "about": "DFT at 0 K in the DFT code, on the lowest form that a search with potentials found, but for any that was set aside. r²SCAN relaxed it, and PBEsol and RPBE are single points, scaled to their own bulk volumes. The boundary has the crystal's own composition. The parted faces keep the boundary's repeat, with no larger reconstruction, and may keep part of the boundary. A larger repeat or a further search may find a weaker cut. Our energies of conducting compounds' boundaries have no lab check, as we found no usable measurement."}], "members": [{"member": "CoAl"}, {"member": "IrAl", "r²SCAN": 1.72, "PBEsol": 1.672, "RPBE": 1.466}, {"member": "NiAl", "note": "Few or none of the search's random starts led straight to this form, so a lower one may well exist. The grains are distorted even in their middles (an atom's neighbours lie up to 0.13 Å from their places), so the two boundaries interact. ", "r²SCAN": 1.126, "PBEsol": 1.034, "RPBE": 0.927}, {"member": "RhAl", "r²SCAN": 1.726, "PBEsol": 1.692, "RPBE": 1.47}, {"member": "RuAl", "r²SCAN": 1.536, "PBEsol": 1.509, "RPBE": 1.354}]}, {"quantity": "the work of separation, in J/m²", "methods_and_checks": [{"for": ["CoAl"], "about": "DFT at 0 K in the DFT code, on the lowest form that a search with potentials found, but for any that was set aside. The boundary has the crystal's own composition. The parted faces keep the boundary's repeat, with no larger reconstruction, and may keep part of the boundary. A larger repeat or a further search may find a weaker cut. Our energies of conducting compounds' boundaries have no lab check, as we found no usable measurement."}, {"for": ["IrAl", "NiAl", "RhAl", "RuAl"], "about": "DFT at 0 K in the DFT code, on the lowest form that a search with potentials found, but for any that was set aside. r²SCAN relaxed it, and PBEsol and RPBE are single points, scaled to their own bulk volumes. The boundary has the crystal's own composition. The parted faces keep the boundary's repeat, with no larger reconstruction, and may keep part of the boundary. A larger repeat or a further search may find a weaker cut. Our energies of conducting compounds' boundaries have no lab check, as we found no usable measurement."}], "members": [{"member": "CoAl"}, {"member": "IrAl", "r²SCAN": 3.35, "PBEsol": 3.53, "RPBE": 2.72}, {"member": "NiAl", "note": "Few or none of the search's random starts led straight to this form, so a lower one may well exist. The grains are distorted even in their middles (an atom's neighbours lie up to 0.13 Å from their places), so the two boundaries interact. ", "r²SCAN": 3.37, "PBEsol": 3.55, "RPBE": 2.74}, {"member": "RhAl", "r²SCAN": 3.12, "PBEsol": 3.3, "RPBE": 2.51}, {"member": "RuAl", "r²SCAN": 4.16, "PBEsol": 4.52, "RPBE": 3.6}]}, {"quantity": "the excess volume, in Å³/Å²", "methods_and_checks": [{"for": ["CoAl"], "about": "DFT at 0 K in the DFT code, on the lowest form that a search with potentials found, but for any that was set aside. The boundary has the crystal's own composition. The parted faces keep the boundary's repeat, with no larger reconstruction, and may keep part of the boundary. A larger repeat or a further search may find a weaker cut. Our energies of conducting compounds' boundaries have no lab check, as we found no usable measurement."}, {"for": ["IrAl", "NiAl", "RhAl", "RuAl"], "about": "DFT at 0 K in the DFT code, on the lowest form that a search with potentials found, but for any that was set aside. r²SCAN relaxed it, and PBEsol and RPBE are single points, scaled to their own bulk volumes. The boundary has the crystal's own composition. The parted faces keep the boundary's repeat, with no larger reconstruction, and may keep part of the boundary. A larger repeat or a further search may find a weaker cut. Our energies of conducting compounds' boundaries have no lab check, as we found no usable measurement."}], "members": [{"member": "CoAl"}, {"member": "IrAl", "r²SCAN": 0.47}, {"member": "NiAl", "note": "Few or none of the search's random starts led straight to this form, so a lower one may well exist. The grains are distorted even in their middles (an atom's neighbours lie up to 0.13 Å from their places), so the two boundaries interact. ", "r²SCAN": 0.34}, {"member": "RhAl", "r²SCAN": 0.45}, {"member": "RuAl", "r²SCAN": 0.31}]}]}